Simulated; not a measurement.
{"formula": "SmY3V4O16", "space_group": "C222", "property": "band gap", "method": {"name": "HSE06, without phonons or spin–orbit coupling", "program": "our DFT code"}, "notes": ["Whether the gap is direct is left open, since the calculated cell is nearly 2 copies of a smaller one, whose bands it folds together.", "Real 4f levels can lie within the gap, and absorb light below it.", "The remaining notes are on the crystal's structure and ground state.", "Sm is calculated as trivalent, with its 4f electrons held in the core, so their moment and levels are left out. Its PAW file is pslibrary's, regenerated with an added f projector that was set by agreement with VASP.", "Sm's empty 4f level may really lie below the conduction band, and narrow the gap."], "structure": {"cell": {"a": 6.306, "b": 10.129, "c": 10.137}, "sites": [["Sm", "2a", 0, 0, 0], ["Y", "2c", 0.5, 0, 0.5], ["Y", "4k", 0.25, 0.25, 0.2519], ["V", "2b", 0, 0.5, 0], ["V", "2d", 0, 0, 0.5], ["V", "4k", 0.25, 0.25, 0.746], ["O", "8l", 0.0756, 0.1599, 0.8376], ["O", "8l", 0.0763, 0.3423, 0.6554], ["O", "8l", 0.1708, 0.4074, 0.0924], ["O", "8l", 0.173, 0.0917, 0.4083]], "relaxed_in": "r²SCAN", "starting_structure": "a guess, made by putting other elements into another crystal's structure, and relaxing or resizing it with learned potentials"}, "values": {"band_gap_eV": 4.49, "gap_type": null, "least_direct_gap_eV": null}, "ground_state": {"method": "r²SCAN", "program": "our DFT code", "energy_above_hull_meV_per_atom": 1, "band_gap_eV": 3.34, "magnetic_order_without_4f_moments": "none"}, "notes_on_the_results": {"on_the_method": {"known_error": "In our tests on 35 oxides of early transition metals to which it gave over 4 eV, HSE06's gap was always wider than the measured one, mostly an edge of absorption, by 1.0 eV on average."}}, "run_times": {"this_property": ["Our DFT code, HSE06 single point with band energies (24 atoms, 18 k-points, bands at 4 k-points): 1.8 min on 16 vCPUs (Intel Xeon)."]}}